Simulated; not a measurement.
{"reaction": "W(CH3)6 + Zn(C2H5)2 → W(C2H5)(CH3)5 + Zn(C2H5)(CH3)", "what": "Exchange of ligands in the gas: CH3 on W changes places with C2H5 on the Zn of Zn(C2H5)2.", "about": "One reaction of two uncharged molecules in the gas. The first is a precursor for atomic layer or chemical vapour deposition, a fragment of one or the product of its earlier exchanges, and the other a co-reactant, etchant, by-product or radical that it may meet. Such reactions run where doses overlap, and are only analogues of those on a surface. The reaction was listed by rule, so the same pair may react faster in another way, and its molecules may never have been made. Each is taken as a monomer, though some, such as BH3 and many of Al's, dimerise. Formulas show which atoms are joined, and no multiple bonds.", "method": {"program": "PySCF 2.15.1, in Gaussian basis sets with density fitting. Elements beyond Kr have scalar-relativistic core potentials, and lighter ones no relativity.", "search": "The learned potential OrbMol-v2 searched each molecule's shapes, conformers and spins. It sought the path from random guesses with the bonds half made, and by drawing the free molecules together, and followed each saddle down on both sides. Isomers of one complex are taken to interconvert freely.", "structures": "The lowest few forms of each molecule and the lowest path's saddles were relaxed in ωB97X-D3(BJ), in def2-TZVP with def2-SVP on C and H. So were that path's intermediates, and the reactants' complex and the deepest one where the potential binds them by over 34 kJ/mol, in one whole spin. That functional also gave the harmonic vibrations (by finite differences), the dipoles, the Mayer bond orders and the Hirshfeld charges, whose free atoms are spherical, spin-restricted Hartree–Fock ones.", "energies": "Single points on those structures in def2-TZVPD, with no counterpoise correction. ωB97M-V is the main method, and each molecule has the spin that is lowest in it. Open shells are unrestricted, and so is a singlet saddle, pair's complex or molecule with a partly filled d shell, where ωB97X-D3(BJ) finds that lower. Those states were tested for stability only in that functional, from which the others start. The d⁰ molecules of Cr, Ru and Os were tested too, unless a doubt says otherwise, but are taken as open shells only where all four functionals prefer that by 8 kJ/mol or more, since exact exchange favours it. Other singlet molecules are restricted and untested. r²SCAN has no exact exchange, and usually puts barriers too low. Spin–orbit coupling is left out, but for the levels of free O, OH and halogen atoms, which are from separate first-order PBE0 runs in our DFT code.", "thermal_terms": "Ideal gases at 1 bar, of rigid rotors with unscaled harmonic vibrations, each in one conformer. The entropy of modes under about 100 cm⁻¹ is damped by Grimme's formula. All the methods share these terms.", "rates": "Transition-state theory from the free reactants over each saddle, with Eckart's tunnelling. That is in series with their meeting, as hard spheres 5 Å across, and with the products' parting, by detailed balance with such a meeting (or for a single product, with its falling apart at kT/h). They're forward rates, in the limit of high pressure, with any complex in a steady state. An error of 10 kJ/mol changes one eightfold at 300 °C. The shared entropies' error can be tenfold too, and isn't in the spread."}, "known_errors": ["Against measurements on small molecules, ωB97M-V missed three of our five marks. Its reaction enthalpies are off by 7 kJ/mol on average (8%) in 27 cases with no transition metal, which passed, and by 20 (24%) in 14 with one, which missed. Its 16 rates of abstraction are off threefold on average, which passed. Its 12 other rates are off twentyfold, and their changes between like cases by 106%, which missed. The worst are its only two of transition metals: Ti(NMe2)4 with NH3 is ten million times too slow, for no known reason, and Fe(CO)4 with H2, which changes spin, 20,000 times too fast. Its 20 activation energies are off by 7 kJ/mol (42%), which missed. In that order CCSD(T), which lacks that Ti case, is off by 6%, 16%, elevenfold, eightfold and 21%. Four more cases have no calculated rate. Nearly all the rates are of silanes and germanes, and none is of Mo, W, Ru, Rh or Ir, nor of an exchange between centres, a silylation, an addition to an oxo or a transfer of O.", "In 47 random cases with a rate, most of them small, a separate search from other random starts gave one over ten times higher in 1 (2%), by 300,000 times, and over ten times lower in 2.", "DFT refines only the potential's lowest saddle for a stage, unless that fails. "], "molecules": {"W(CH3)6": {"spin": "singlet", "reacting_bonds": ["W–C 2.13 Å, order 1.09"], "charges_e": ["W +0.64"], "dipole_D": 1.19, "symmetry_number": 3}, "Zn(C2H5)2": {"spin": "singlet", "reacting_bonds": ["Zn–C 1.96 Å, order 0.97"], "charges_e": ["Zn +0.48"], "dipole_D": 0.13, "symmetry_number": 2}, "W(C2H5)(CH3)5": {"spin": "singlet", "reacting_bonds": ["W–C 2.17 Å, order 0.97"], "charges_e": ["W +0.58"], "dipole_D": 1.12, "symmetry_number": 1}, "Zn(C2H5)(CH3)": {"spin": "singlet", "reacting_bonds": ["Zn–C 1.94 Å, order 1.01"], "charges_e": ["Zn +0.48"], "dipole_D": 0.09, "symmetry_number": 1}}, "reaction_enthalpy_at_298_K_kJ_mol": {"ωB97M-V": -20.9, "PW6B95-D3(BJ)": -21.3, "PBE0-D3(BJ)": -14.1, "r²SCAN-D4": -15.1, "range": "7.2 kJ/mol, 40% of their mean size", "signs": "agree"}, "of_which_zero_point_kJ_mol": 3.6, "reaction_entropy_at_298_K_J_mol_K": -16.3, "ωB97M-V_reaction_free_energy_at_1_bar_kJ_mol": {"100 °C": -15.4, "200 °C": -14.5, "300 °C": -13.6, "400 °C": -12.9}, "paths": [{"whole_spin": "singlet", "tries": 192, "path": "The lowest found. A lower one may exist.", "stages": [{"saddle_between": "the reactants' complex and an intermediate with both the old and the new bonds, by descents in DFT", "enthalpy_over_the_free_reactants_at_298_K_kJ_mol": {"ωB97M-V": 0.7, "PW6B95-D3(BJ)": -2.0, "PBE0-D3(BJ)": 9.1, "r²SCAN-D4": 1.4, "range": "11.1 kJ/mol, of values near zero", "signs": "too near zero to tell"}, "of_which_zero_point_kJ_mol": 8.6, "entropy_at_298_K_J_mol_K": -215.8, "parting": ["W–C 2.21 Å, order 1.02", "Zn–C 1.98 Å, order 0.90"], "forming": ["W–C 3.38 Å, order 0.11", "Zn–C 2.67 Å, order 0.11"], "charge_on_the_first_reactants_atoms_e": 0.04, "structure_Å": "W 0.00 0.00 0.00; C 0.22 -2.02 -0.63; H 0.47 -2.02 -1.71; H 1.10 -2.41 -0.08; H -0.62 -2.71 -0.47; C -1.34 1.35 1.14; H -2.22 1.74 0.62; H -0.66 2.20 1.33; H -1.63 1.00 2.14; C 0.88 0.04 1.94; H 1.44 0.99 2.03; H 1.62 -0.77 1.94; H 0.23 -0.07 2.81; C 1.97 0.33 -0.77; H 2.38 1.32 -0.50; H 2.61 -0.44 -0.32; H 2.02 0.22 -1.87; C -1.89 -0.40 -1.08; H -2.64 0.40 -1.11; H -1.50 -0.53 -2.11; H -2.39 -1.36 -0.85; C -0.24 1.71 -1.29; H 0.08 1.43 -2.31; H 0.42 2.51 -0.93; H -1.27 2.11 -1.35; Zn -2.87 -0.83 1.36; C -1.57 -2.13 2.10; H -1.92 -3.11 1.73; H -0.51 -2.09 1.79; C -1.65 -2.09 3.63; H -1.32 -1.12 4.03; H -2.68 -2.24 3.99; H -1.03 -2.86 4.11; C -4.60 0.08 1.19; H -5.40 -0.68 1.11; H -4.63 0.63 0.23; C -4.92 1.04 2.35; H -5.90 1.54 2.23; H -4.96 0.51 3.32; H -4.16 1.83 2.44"}, {"saddle_between": "an intermediate with both the old and the new bonds and the products' complex, by descents in DFT", "imaginary_mode_cm-1": "73i", "enthalpy_over_the_free_reactants_at_298_K_kJ_mol": {"ωB97M-V": 6.1, "PW6B95-D3(BJ)": 1.3, "PBE0-D3(BJ)": 16.0, "r²SCAN-D4": 8.7, "range": "14.7 kJ/mol, 183% of their mean size", "signs": "too near zero to tell"}, "of_which_zero_point_kJ_mol": 10.9, "entropy_at_298_K_J_mol_K": -220.1, "parting": ["W–C 3.22 Å, order 0.16", "Zn–C 2.66 Å, order 0.10"], "forming": ["W–C 2.23 Å, order 1.01", "Zn–C 1.98 Å, order 0.92"], "other_bonds_between_the_two": ["C–Zn 2.57 Å, order 0.13"], "charge_on_the_first_reactants_atoms_e": -0.08, "structure_Å": "W 0.00 0.00 0.00; C -0.76 -2.00 0.04; H -1.70 -2.12 -0.51; H -0.94 -2.24 1.10; H -0.03 -2.73 -0.35; C 0.71 2.28 2.16; H 1.68 2.35 2.69; H 0.02 3.01 2.63; H 0.30 1.29 2.41; C -1.72 0.53 1.14; H -1.87 1.58 1.42; H -2.60 0.18 0.57; H -1.66 -0.07 2.07; C -0.78 1.83 -1.01; H -1.75 1.45 -1.38; H -0.23 2.20 -1.89; H -1.07 2.68 -0.37; C -0.14 -0.53 -2.08; H 0.26 0.21 -2.78; H -1.21 -0.66 -2.29; H 0.35 -1.50 -2.27; C 1.42 -0.71 1.43; H 2.24 -0.04 1.73; H 1.84 -1.67 1.08; H 0.81 -0.93 2.32; Zn 1.04 3.01 0.35; C 1.72 4.43 -0.83; H 2.83 4.39 -0.77; H 1.45 5.40 -0.38; C 1.29 4.42 -2.30; H 0.20 4.52 -2.41; H 1.75 5.24 -2.88; H 1.57 3.48 -2.81; C 1.91 0.80 -0.83; H 2.47 1.33 -0.04; H 1.77 1.51 -1.66; C 2.85 -0.31 -1.34; H 3.82 0.12 -1.63; H 3.06 -1.07 -0.58; H 2.45 -0.82 -2.22"}], "lowest_complexes_found": [{"what": "an intermediate with both the old and the new bonds", "enthalpy_over_the_free_reactants_at_298_K_kJ_mol": {"ωB97M-V": -11.4, "PW6B95-D3(BJ)": -13.4, "PBE0-D3(BJ)": -2.0, "r²SCAN-D4": -4.0, "range": "11.4 kJ/mol, of values near zero", "signs": "too near zero to tell"}, "entropy_at_298_K_J_mol_K": -228.0, "parting": ["W–C 2.35 Å, order 0.75", "Zn–C 2.18 Å, order 0.35"], "forming": ["W–C 2.42 Å, order 0.66", "Zn–C 2.17 Å, order 0.38"], "other_bonds_between_the_two": ["W–Zn 2.68 Å, order 0.25", "C–Zn 2.22 Å, order 0.33"], "charge_on_the_first_reactants_atoms_e": -0.09}, {"what": "the reactants' complex", "enthalpy_over_the_free_reactants_at_298_K_kJ_mol": {"ωB97M-V": -18.7, "PW6B95-D3(BJ)": -24.7, "PBE0-D3(BJ)": -17.6, "r²SCAN-D4": -16.0, "range": "8.7 kJ/mol, 45% of their mean size", "signs": "agree"}, "entropy_at_298_K_J_mol_K": -180.9, "parting": ["W–C 2.14 Å, order 1.08", "Zn–C 1.96 Å, order 0.95"], "forming": ["W–C 4.06 Å, order 0.03", "Zn–C 3.09 Å, order 0.05"], "charge_on_the_first_reactants_atoms_e": 0.02}]}], "rates": {"°C": [100, 200, 300, 400], "log10_rate_constant_cm3_per_molecule_and_s": {"ωB97M-V": [-18.9, -18.5, -18.3, -18.1], "PW6B95-D3(BJ)": [-18.2, -18.1, -17.9, -17.8], "PBE0-D3(BJ)": [-20.2, -19.6, -19.2, -18.9], "r²SCAN-D4": [-19.2, -18.8, -18.5, -18.3], "range": [2.0, 1.5, 1.3, 1.1]}, "ωB97M-V_log10_chance_per_collision": [-9.2, -9.0, -8.8, -8.6], "ωB97M-V_limited_at_300_°C_by": "a saddle", "ωB97M-V_tunnelling_factor_at_the_highest_saddle": [1.0, 1.0, 1.0, 1.0]}, "doubts": ["Some of these results are doubtful; see the notes after them."], "notes_on_the_results": {"doubts": ["Its highest saddle lies below the free reactants in electronic energy, where transition-state theory overstates the rate. No barrier was sought on the way into the complex before it."]}, "run_times": ["search over shapes, conformers and spins, with the learned potential OrbMol-v2, 2 runs (25 to 28 atoms): 59 to 142 s each on 16 vCPUs (AMD EPYC, Intel Xeon).", "ωB97X-D3(BJ) relaxations and vibrations, and single points in four functionals, in PySCF, 3 runs (15 to 28 atoms): 303 to 1,826 s each on 8 vCPUs (AMD EPYC).", "search over shapes, conformers and spins, with the learned potential OrbMol-v2, 2 runs (12 to 15 atoms): 16 to 30 s each on 4 vCPUs (AMD EPYC, Intel Xeon).", "ωB97X-D3(BJ) relaxations and vibrations, and single points in four functionals, in PySCF (12 atoms): 303 s on 4 vCPUs (Intel Xeon).", "search for a reaction's path, with the learned potential OrbMol-v2, 2 runs (40 atoms): 1,778 to 3,051 s each on 16 vCPUs (AMD EPYC, Intel Xeon).", "ωB97X-D3(BJ) saddle search and vibrations, and single points in four functionals, in PySCF, 2 runs (40 atoms): 10,710 to 12,165 s each on 16 vCPUs (AMD EPYC).", "ωB97X-D3(BJ) relaxation of a complex, its vibrations, and single points in four functionals, in PySCF, 2 runs (40 atoms): 6,396 to 7,142 s each on 16 vCPUs (AMD EPYC)."]}